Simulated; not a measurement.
{"property": "nucleation of a metal on a surface: a small cluster, flat against heaped", "metal": "Pt", "atoms": 6, "substrate": "bare TiN(111), ending in Ti", "series": ["Pt clusters on bare TiN(111), ending in Ti, by the number of atoms", "Clusters of 6 atoms on bare TiN(111), ending in Ti, by the metal", "Clusters of 6 Pt atoms, by the substrate"], "slab": "The slab was cut from the bulk crystal, with 7 atomic layers, of which 4 are Ti. The lowest 3 are held at the bulk's places. A held layer of O covers its back. Its cell has 96 atoms. This slab's lowest state is magnetic in r²SCAN+rVV10, and more weakly so in RPBE, which wasn't checked against a measurement.", "method": "Plane-wave PAW DFT, with a dipole correction, a 3×3 k-mesh and 0.15 eV of Gaussian smearing, from which the energies are extrapolated to none. PBEsol (cutoff 510 eV) chose the structures. r²SCAN+rVV10 (570 eV) and RPBE (510 eV) relaxed those again wherever they give a value, with no wider search. All are on r²SCAN+rVV10's lattice. In the DFT code each final energy had a search for lower electronic states with collinear spins, which doesn't try every magnetic order. There is no spin–orbit, zero-point or thermal term, and no vibrations were calculated. The free atom is in each method's lowest state, which needn't be the real atom's.", "search": "The learned potentials PET-MAD-S v1.6.0 and PET-OMat-S v1.0.0 (with D3) and a third one relaxed 510 random, grown and altered starts, and any that split or came within 4.3 Å of its periodic image was dropped. PBEsol at 450 eV on a 2×2 k-mesh shifted off Γ began to relax 22 of their low structures, and went on with 4, of which 2 had the full settings. A potential also chose some of the relaxations' steps, but every structure here ends on DFT's own forces (at most 0.06 eV/Å, or 0.08 in the other relaxed methods).", "definitions": "A cluster is heaped if an atom sits on top of others, or stands over 1.2 Å above one and clearly further from the slab, so an upright one counts. Any other is called flat, and can be tilted, puckered or even three-dimensional. Either may be a saddle. One under which a bond of the slab has parted counts apart, as reacted. Reactions, alloying and defects weren't searched for. But for their difference, the energies are of the lower of flat and heaped, and a positive binding is a gain.", "known_errors": "This method missed our own marks against measurements. In r²SCAN+rVV10, dimers' binding on metals had a median error of 47% (0.09 eV; always guessing the measured median gives 34%), too strong in 6 of 14, with the right sign in 10 of 11 changes over 0.1 eV. Lone atoms' binding, nearly all on metals, had a median error of 26% (0.53 eV; always guessing the measured median gives 15%), too strong in 21 of 26, with the right sign in 48 of 62 changes over 0.1 eV. Whether the flat cluster of six is the lower gave the observed wetting in 50 of 59 pairs, and wrongly said 'wets' in 9 and 'does not wet' in 0, while guessing that metals alone are wetted gets 50. No nitride, silica or passivated face was among these. A search of twice the effort from another seed, on 25 random pairs of this sort, ended over 0.1 eV lower for 8 of 129 structures and as much higher for 1 (by at most 1.2 eV, or 11% of that one's binding against free atoms). It found 6 forms that the first hadn't, and missed 3. With a denser mesh (and a metal one layer thicker) or a wider sheet, the binding per atom of 12 clusters of four against free atoms moved by at most 0.09 eV (2%). Heaped less flat moved by at most 0.11 eV (10% of its mean size), but for one case whose new search missed the lowest heap, by 2.0 eV.", "doubts": ["Some of these results are doubtful; see the notes after them."], "energies_eV": {"heaped less flat, for the whole cluster (positive if flat is lower)": {"PBEsol": 2.73}, "binding per atom, against lone adatoms": {"PBEsol": 0.15, "r²SCAN+rVV10": 0.17, "RPBE": 0.02}, "binding of the last atom, against a lone adatom": {"PBEsol": 0.22, "r²SCAN+rVV10": 0.15, "RPBE": -0.35}, "energy per atom over the bulk metal": {"PBEsol": -1.13, "r²SCAN+rVV10": -1.18, "RPBE": -1.36}, "binding per atom, against free atoms": {"PBEsol": 7.54, "r²SCAN+rVV10": 7.29, "RPBE": 6.19}, "binding against two clusters, of 4 and 2 atoms": {"PBEsol": 0.32, "r²SCAN+rVV10": 0.34, "RPBE": -0.23}, "binding against two clusters, of 3 and 3 atoms": {"PBEsol": 0.31, "r²SCAN+rVV10": 0.42, "RPBE": -0.17}}, "agreement_on_the_sign": {"binding per atom, against lone adatoms": "too close to tell, as a value is within 0.04 eV of zero"}, "changes_of_form": ["In r²SCAN+rVV10 the heaped cluster came too near its periodic image.", "In RPBE the heaped cluster came too near its periodic image."], "structures_in_PBEsol": {"surface_cell_ang": [[10.35, 0.0], [-5.17, 8.96]], "flat": {"shape": "planar", "raised_atoms": 0, "distances_between_neighbours_ang": [2.79, 2.79, 2.79, 2.79, 2.79, 2.79, 2.86, 2.86, 2.86], "each_atom's_nearest_in_the_slab_ang": ["Ti 2.47, Ti 2.47, Ti 2.65", "Ti 2.47, Ti 2.47, Ti 2.65", "Ti 2.56, Ti 2.61, Ti 2.61", "Ti 2.56, Ti 2.61, Ti 2.61", "Ti 2.57, Ti 2.61, Ti 2.61", "Ti 2.47, Ti 2.47, Ti 2.65"], "heights_over_the_clean_slab's_highest_atom_but_H_ang": [1.88, 1.88, 1.96, 1.96, 1.95, 1.88], "largest_move_of_a_slab_atom_but_H_ang": 0.07, "bader_charge_e": -5.2, "atoms'_Hirshfeld_moments_muB": [0.0, 0.0, 0.0, 0.0, 0.0, 0.0], "moment_of_the_cell_muB": 0.0, "work_function_eV": 4.49, "binding_within_the_cluster_lifted_off_and_frozen_eV": 18.17, "binding_of_that_frozen_cluster_to_the_slab_eV": 27.09, "distance_to_its_periodic_image_ang": 5.5, "atoms_from_its_middle_ang": ["Pt 1.61 -2.79 -0.04", "Pt -3.22 0.00 -0.04", "Pt -0.83 1.43 0.04", "Pt 1.65 0.00 0.04", "Pt -0.83 -1.43 0.04", "Pt 1.61 2.79 -0.04"], "nearest_slab_atoms_ang": ["Ti 2.57 1.49 -1.90", "Ti 0.00 2.97 -1.90", "Ti -2.57 -1.49 -1.90", "Ti 0.00 -2.97 -1.90", "Ti 2.58 -1.48 -1.90", "Ti -2.57 1.49 -1.90", "Ti 0.00 0.00 -1.93", "Ti 2.57 -4.45 -1.87", "Ti -5.13 0.00 -1.87", "Ti 2.57 4.45 -1.87", "N 0.87 1.51 -3.05", "N -1.74 0.00 -3.05", "N 0.87 -1.51 -3.05"]}, "heaped": {"shape": "three-dimensional", "raised_atoms": 1, "distances_between_neighbours_ang": [2.56, 2.57, 2.57, 2.9, 2.9, 2.96, 3.11, 3.11], "each_atom's_nearest_in_the_slab_ang": ["Ti 2.44, Ti 2.50, Ti 2.56", "Ti 2.52, Ti 2.56, Ti 2.57", "Ti 2.52, Ti 2.56, Ti 2.57", "Ti 2.44, Ti 2.50, Ti 2.56", "Ti 2.48, Ti 2.48, Ti 2.62", "Ti 3.75"], "heights_over_the_clean_slab's_highest_atom_but_H_ang": [1.85, 1.93, 1.93, 1.85, 1.9, 3.78], "largest_move_of_a_slab_atom_but_H_ang": 0.06, "bader_charge_e": -4.94, "atoms'_Hirshfeld_moments_muB": [0.0, 0.0, 0.0, 0.0, 0.0, 0.0], "moment_of_the_cell_muB": 0.0, "work_function_eV": 4.67, "binding_within_the_cluster_lifted_off_and_frozen_eV": 15.09, "binding_of_that_frozen_cluster_to_the_slab_eV": 27.44, "distance_to_its_periodic_image_ang": 5.1, "atoms_from_its_middle_ang": ["Pt -0.68 4.38 -0.36", "Pt -0.59 1.48 -0.28", "Pt -0.59 -1.48 -0.28", "Pt -0.68 -4.38 -0.36", "Pt 2.14 0.00 -0.31", "Pt 0.41 0.00 1.58"], "nearest_slab_atoms_ang": ["Ti -2.28 4.48 -2.19", "Ti -2.28 -4.48 -2.19", "Ti 2.85 1.47 -2.17", "Ti 2.85 -1.47 -2.17", "Ti 0.24 -2.96 -2.19", "Ti 0.25 2.96 -2.19", "Ti -2.27 -1.49 -2.16", "Ti -2.27 1.49 -2.16", "Ti 0.26 -5.93 -2.17", "Ti 0.26 5.93 -2.17", "Ti 0.31 0.00 -2.17", "N -1.46 2.98 -3.32", "N -1.46 -2.98 -3.32", "N 3.72 0.00 -3.31"]}}, "lone_adatom": {"binding_against_the_free_atom_eV": {"PBEsol": 7.39, "r²SCAN+rVV10": 7.12, "RPBE": 6.17}, "in_PBEsol": {"each_atom's_nearest_in_the_slab_ang": ["Ti 2.49, Ti 2.49, Ti 2.49"], "heights_over_the_clean_slab's_highest_atom_but_H_ang": [1.86], "largest_move_of_a_slab_atom_but_H_ang": 0.05, "bader_charge_e": -1.11, "atoms'_Hirshfeld_moments_muB": [0.0], "moment_of_the_cell_muB": 3.6, "work_function_eV": 4.47}}, "free_atom's_unpaired_electrons": {"PBEsol": 2.0, "r²SCAN+rVV10": 2.0, "RPBE": 2.0}, "bulk_metal_cohesive_energy_eV": {"PBEsol": 6.41, "r²SCAN+rVV10": 6.11, "RPBE": 4.83}, "clean_slab_in_PBEsol": {"work_function_eV": 4.6}, "other_runs": "Those of the lone adatom, the clean slab and the other references are in this pair's record of two atoms, and each smaller cluster's in its own.", "notes_on_the_results": {"doubts": ["Under the lone adatom, the slab's own moment changed by -4 μB in PBEsol.", "Under the flat cluster of 5, the slab's own moment changed by -7 μB in PBEsol.", "Under the heaped cluster of 5, the slab's own moment changed by -7 μB in PBEsol.", "With 4, 5 and 6 Pt a learned potential gave a lower structure that came too near its periodic image, such as an endless chain, so a larger cell may hold a lower and longer shape.", "The program questioned the state or energy of the free atom in PBEsol (fractionally_occupied_shell).", "The clean slab is magnetic in PBEsol, r²SCAN+rVV10 and RPBE, which may be an artefact, and the energies there include whatever of that magnetism the metal quenches."]}, "run_times": ["relaxations with a learned potential, and not DFT, 5 runs (102 atoms): 1 to 30 s each on one shared H100.", "search for a cluster's structures on the learned potential PET-MAD-S v1.6.0 (102 atoms): 427 s on 8 vCPUs (AMD EPYC).", "search for a cluster's structures on the learned potential PET-OMat-S v1.0.0 (102 atoms): 298 s on 8 vCPUs (AMD EPYC).", "PBEsol points of a first look at a cluster, in the DFT code, 9 runs (102 atoms): 83 to 325 s each on 16 vCPUs (AMD EPYC, Intel Xeon).", "PBEsol points of a first look at a cluster (first steps chosen on PET-OMat-S v1.0.0, corrected to them), in the DFT code, 6 runs (102 atoms): 94 to 241 s each on 16 vCPUs (AMD EPYC, Intel Xeon).", "PBEsol points of a first look at a cluster (first steps chosen on PET-MAD-S v1.6.0, corrected to them), in the DFT code, 7 runs (102 atoms): 88 to 192 s each on 16 vCPUs (AMD EPYC, Intel Xeon).", "PBEsol points that relax a cluster, in the DFT code (102 atoms): 37 s on 16 vCPUs (AMD EPYC).", "PBEsol points that relax a cluster (first steps chosen on PET-OMat-S v1.0.0, corrected to them), in the DFT code (102 atoms): 397 s on 16 vCPUs (AMD EPYC).", "PBEsol points that relax a cluster, with the search for lower states (first steps chosen on PET-OMat-S v1.0.0, corrected to them), in the DFT code, 2 runs (102 atoms): 172 to 403 s each on 32 vCPUs (AMD EPYC).", "r²SCAN+rVV10 points that relax a cluster, with the search for lower states (first steps chosen on PET-OMat-S v1.0.0, corrected to them), in the DFT code, 2 runs (102 atoms): 968 to 1,612 s each on 32 vCPUs (AMD EPYC).", "RPBE points that relax a cluster, with the search for lower states (first steps chosen on PET-OMat-S v1.0.0, corrected to them), in the DFT code, 2 runs (102 atoms): 880 to 1,027 s each on 32 vCPUs (AMD EPYC).", "PBEsol single points of a cluster lifted off its slab, with the search for lower states, in the DFT code, 2 runs (6 atoms): 51 to 67 s each on 8 vCPUs (AMD EPYC).", "r²SCAN+rVV10 points that relax a cluster, with the search for lower states, in the DFT code (102 atoms): 2,095 s on 32 vCPUs (AMD EPYC).", "RPBE points that relax a cluster, with the search for lower states, in the DFT code (102 atoms): 669 s on 32 vCPUs (AMD EPYC)."]}